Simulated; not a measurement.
{"material": "Immm Ti₃B₄(001) on C2/c ZrMo₂O₈(001)", "family": "metals on semiconductors and insulators", "design": {"substrate": "ZrMo2O8", "film": "Ti3B4", "fit": 1}, "method": "One abrupt interface between two stoichiometric slabs in vacuum, at 0 K, with the film strained to the substrate. Each crystal was relaxed beforehand in r²SCAN+rVV10 in VASP. The learned potential PET-MAD ranked its faces and endings, and with D3 chose the arrangement, and but for a ferromagnet set the film's thinning and inner displacements and each slab's far face, which DFT holds as they are. r²SCAN+rVV10 in our DFT code (PAW, 480 eV, dipole correction) relaxed up to 6 Å on each side of the interface, and the same atoms of each slab alone, for up to three pairs of endings. The values are those of the pair with the highest work of separation less what its two cuts cost in the potential. Band edges are those of the unstrained bulk crystals in HSE06, plus any spin–orbit shift from r²SCAN in VASP, lined up by the atoms' potentials in each slab's middle, and followed to the interface along any field there.", "check_against_measurements": {"summary": "The barriers were compared with published measurements on 249 pairs, whatever face was measured and with a pair's two barriers related by its measured gap, and were 0.45 eV off for electrons and 0.53 for holes (root mean square), with the largest misses on wide gaps. Their differences between two substrates under one metal beat predicting none, though for electrons only narrowly without the gaps of over 5 eV, but those between two metals on one substrate didn't: they were 0.44 eV off against 0.38, though 70% of those measured at 0.2 eV or more had the right sign. The works were compared with those of 62 pairs, mostly from liquid drops on ceramics or glass and then raised by 28% (the median by which the solid metals' calculated surface energies exceed their liquids' measured surface tensions), and were 0.76 J/m² too high on average, most of all on nitrides, SiC and diamond, and their differences were worse than predicting none (1.04 against 0.54 J/m²). The dipole is unchecked. Where two metals' barriers were calculated to differ by 0.65 eV or more, the measured difference was typically a third of that, so a ranking of metals is the calculation's, and may not hold in real contacts. The 25 electron barriers that were calculated at 0.6 eV or less, with 1.5 eV or more for holes, were 0.5 eV too low on average. About a fifth of the library was added after this comparison: most of its magnets, ordered alloys and semimetals, every crystal of over 24 atoms, and those with Pr, Nd or a noble gas. Eleven electron barriers with those metals, seven of them Cr's, were then 0.77 eV off, or 0.43 without Cr on BN, which was 2.2 eV too low. Three more were stopped unfinished.", "properties": {"electron barrier": {"bar": "missed, with an error in a change of substrate of 0.63 eV, against a bar of 0.40 and 1.31 for predicting no change", "least_change_taken_as_resolved": "0.65 eV"}, "hole barrier": {"bar": "missed, with an error in a change of substrate of 0.80 eV, against a bar of 0.40 and 1.71 for predicting no change", "least_change_taken_as_resolved": "0.8 eV"}}, "failed": {"a barrier's change between two metals on one substrate": "an error of 0.44 eV, against a bar of 0.40 and 0.38 for predicting no change", "work of separation": "an error in a change of 1.04 J/m², against a bar of 0.45 and 0.54 for predicting no change"}}, "known_limit": "Against measurements of liquid metals on crystals with a gap, this method's works of separation did worse than predicting no change. They are those of ideal, clean faces, and can be many times the measured ones, above all on diamond, SiC and nitrides.", "warnings": ["Nothing tests whether the two crystals would react, or whether this interface could be grown. Other faces, endings or oxygen contents can give very different values."], "substrate": {"formula": "ZrMo2O8", "space_group": "C2/c", "lattice_lengths_A": [11.479, 7.852, 7.46], "face": "(001)", "cells_in_the_ending": 1, "outer_planes_before_relaxing": "O₂, O₂ at 0.8 Å, ZrMo₂ at 1.2 Å, O₂ at 1.6 Å", "hse06_gap_eV": 4.33, "spin_orbit_coupling_included": true, "bare_ionisation_energy_eV": 9.1, "bare_electron_affinity_eV": 4.77}, "film": {"formula": "Ti3B4", "space_group": "Immm", "lattice_lengths_A": [3.033, 3.254, 13.715], "face": "(001)", "cells_in_the_ending": 1, "outer_planes_before_relaxing": "Ti, B at 0.7 Å, B at 1.7 Å, Ti at 2.5 Å", "bare_work_function_eV": 3.8}, "fit": "9 cells of Ti₃B₄(001) on 2 of ZrMo₂O₈(001), with [1-20] along [1-10], in 90.1 Å² and 258 atoms; the film is strained by +4.9% and −3.2% in the plane and +0.4% along its normal", "values": {"electron_barrier_eV": 0.48, "hole_barrier_eV": 3.85, "work_of_separation_J_per_m2": 2.88, "shortest_distance_across_A": 1.88, "interface_dipole_eV": -1.45}, "standard_errors": {}, "definitions": {"electron_barrier_eV": "The substrate's conduction edge less the Fermi level.", "hole_barrier_eV": "The Fermi level less the substrate's valence edge.", "work_of_separation_J_per_m2": "The energy to part the interface into two relaxed slabs, with the film still strained.", "shortest_distance_across_A": "The shortest distance between an atom of the substrate and one of the film.", "interface_dipole_eV": "How far joining raises the film's levels against the substrate's, from where a common vacuum level puts them."}, "search": ["the learned potential PET-MAD, with D3's dispersion, relaxed 32 placings, and has a work of separation of 3.32 J/m² for this one", "ZrMo₂O₈ ends, before relaxing and in one cell of its face, in O₂, O₂ at 0.8 Å, ZrMo₂ at 1.2 Å, O₂ at 1.6 Å", "Ti₃B₄ ends, before relaxing and in one cell of its face, in Ti, B at 0.7 Å, B at 1.7 Å, Ti at 2.5 Å"], "other_endings": [], "bonding": "shortest distance across 1.88 Å (Ti–O, the film's atom first); contacts within 1.17 times their covalent radii and 0.7 Å of both atoms' shortest: Ti–O 15.5 per nm² at 1.88–2.23 Å, Ti–Mo 1.1 per nm² at 2.74 Å", "structure": {"cell_A": [[6.954, 0.0, 0.0], [-1.913, 12.962, 0.0], [0.0, 0.0, 44.8]], "symbols": "O O O O Mo Zr Mo O O O O O O O O Mo Zr Mo O O O O O O O O Mo Zr Mo O O O O O O O O Mo Zr Mo O O O O O O O O Mo Zr Mo O O O O O O O O Mo Zr Mo O O O O O O O O Mo Zr Mo O O O O O O O O Mo Zr Mo O O O O O O O O Mo Zr Mo O O O O O O O O Mo Zr Mo O O O O O O O O Mo Zr Mo O O O O O O O O Mo Zr Mo O O O O Ti B B Ti B B Ti Ti B B Ti B B Ti Ti B B Ti B B Ti Ti B B Ti B B Ti Ti B B Ti B B Ti Ti B B Ti B B Ti Ti B B Ti B B Ti Ti B B Ti B B Ti Ti B B Ti B B Ti Ti B B Ti B B Ti Ti B B Ti B B Ti Ti B B Ti B B Ti Ti B B Ti B B Ti Ti B B Ti B B Ti Ti B B Ti B B Ti Ti B B Ti B B Ti Ti B B Ti B B Ti Ti B B Ti B B Ti", "substrate_atoms": 132, "positions_from_the_learned_potential_A": [[4.47, 0.0, 6.67], [0.13, 1.48, 6.84], [5.86, 3.84, 7.62], [1.57, 4.08, 7.45], [1.29, 12.9, 7.91], [1.99, 6.14, 7.9], [0.29, 2.9, 7.94], [4.04, 5.75, 7.64], [2.8, 1.54, 8.29], [0.14, 5.94, 9.11], [6.6, 1.32, 9.15], [0.45, 3.37, 9.89], [2.42, 5.29, 9.93], [3.98, 3.04, 10.52], [5.2, 5.46, 10.71], [6.64, 1.82, 11.04], [0.35, 5.13, 11.08], [3.69, 4.6, 11.08], [5.27, 0.74, 11.34], [0.99, 0.94, 11.64], [-0.49, 3.33, 12.13], [2.0, 4.55, 12.24], [4.19, 4.44, 13.02], [-0.27, 5.66, 13.13], [2.69, 1.52, 13.68], [5.38, 1.75, 13.95], [2.48, 4.36, 14.16], [5.84, 3.8, 14.21], [4.01, 0.65, 14.26], [0.97, 3.49, 14.46], [2.16, 5.92, 14.74], [3.81, 3.69, 15.29], [5.85, 5.58, 15.4], [4.01, 1.17, 16.17], [6.05, 3.05, 16.29], [0.75, 0.83, 16.84], [1.94, 3.25, 17.11], [5.84, 6.09, 17.31], [4.02, 2.94, 17.36], [0.42, 2.38, 17.41], [4.48, 4.99, 17.62], [0.22, 5.22, 17.89], [3.18, 1.09, 18.44], [5.67, 2.3, 18.55], [0.9, 2.19, 19.33], [3.39, 3.41, 19.44], [1.74, 5.65, 19.95], [4.43, 5.98, 20.26], [6.2, 2.21, 20.46], [2.59, 1.59, 20.5], [3.08, 4.87, 20.56], [4.7, 1.33, 20.83], [5.98, 3.76, 21.07], [0.51, 1.43, 21.65], [2.49, 3.36, 21.82], [2.93, 5.58, 22.45], [2.94, 0.81, 22.49], [0.44, 4.96, 24.03], [5.87, 1.31, 24.16], [2.5, 4.17, 23.75], [1.07, 0.61, 23.49], [4.38, 0.24, 23.61], [1.78, 2.37, 24.33], [4.13, 3.75, 24.45], [2.65, 5.91, 24.84], [0.82, 12.52, 24.48], [0.04, 6.48, 6.67], [2.65, 7.96, 6.84], [1.42, 10.32, 7.62], [4.09, 10.56, 7.45], [5.73, 6.42, 7.91], [4.51, 12.62, 7.9], [2.81, 9.39, 7.94], [-0.4, 12.23, 7.64], [5.32, 8.02, 8.29], [2.66, 12.42, 9.11], [2.17, 7.81, 9.15], [2.97, 9.85, 9.89], [4.94, 11.77, 9.93], [-0.46, 9.52, 10.52], [0.77, 11.94, 10.71], [2.21, 8.3, 11.04], [2.87, 11.61, 11.08], [-0.74, 11.08, 11.08], [0.84, 7.22, 11.34], [3.51, 7.42, 11.64], [2.03, 9.81, 12.13], [4.52, 11.03, 12.24], [-0.25, 10.92, 13.02], [2.25, 12.14, 13.13], [5.21, 8.0, 13.68], [0.94, 8.23, 13.95], [5.0, 10.85, 14.16], [1.41, 10.28, 14.21], [-0.42, 7.14, 14.26], [3.49, 9.97, 14.46], [4.68, 12.4, 14.74], [-0.63, 10.18, 15.29], [1.41, 12.06, 15.4], [-0.42, 7.65, 16.17], [1.62, 9.53, 16.29], [3.27, 7.31, 16.84], [4.46, 9.73, 17.11], [1.41, 12.57, 17.31], [-0.41, 9.42, 17.36], [2.94, 8.86, 17.41], [0.05, 11.47, 17.62], [2.74, 11.7, 17.89], [5.7, 7.57, 18.44], [1.24, 8.78, 18.55], [3.42, 8.67, 19.33], [-1.04, 9.89, 19.44], [4.36, 12.07, 20.22], [0.08, 12.52, 20.24], [1.68, 8.71, 20.42], [5.07, 8.01, 20.48], [-1.16, 11.3, 20.61], [0.22, 7.77, 20.78], [1.35, 10.26, 21.01], [3.02, 8.06, 21.54], [5.05, 9.69, 21.82], [-0.97, 11.73, 22.53], [5.26, 7.12, 22.47], [3.24, 11.73, 23.04], [1.11, 7.7, 23.44], [4.8, 10.55, 23.61], [3.39, 7.38, 23.42], [-0.26, 6.66, 23.72], [3.26, 9.29, 24.32], [-0.95, 9.56, 24.67], [5.13, 12.17, 24.81], [5.03, 7.12, 24.83], [4.68, 8.76, 38.13], [-1.43, 10.92, 37.45], [2.04, 10.92, 36.53], [4.08, 10.2, 35.66], [2.04, 10.92, 34.76], [2.64, 9.48, 33.85], [3.48, 11.64, 33.11], [-1.43, 10.92, 31.35], [4.68, 8.76, 30.6], [4.08, 10.2, 29.71], [3.24, 8.03, 28.82], [4.08, 10.19, 27.94], [3.47, 11.6, 27.09], [2.73, 9.48, 26.14], [0.6, 10.2, 38.13], [1.44, 12.36, 37.45], [4.92, 12.36, 36.53], [0.0, 11.64, 35.66], [4.92, 12.36, 34.76], [-1.43, 10.92, 33.85], [1.32, 0.12, 33.11], [1.45, 12.36, 31.35], [0.6, 10.2, 30.6], [0.01, 11.64, 29.69], [-0.83, 9.48, 28.81], [0.02, 11.65, 27.9], [1.35, 0.16, 27.09], [-1.42, 10.88, 26.22], [3.48, 11.64, 38.13], [6.24, 0.84, 37.45], [2.76, 0.84, 36.53], [4.8, 0.12, 35.66], [2.76, 0.84, 34.76], [1.44, 12.36, 33.85], [4.2, 1.56, 33.11], [6.24, 0.84, 31.35], [3.48, 11.64, 30.6], [4.8, 0.12, 29.69], [2.05, 10.92, 28.82], [4.8, 0.12, 27.92], [4.18, 1.56, 27.03], [1.47, 12.39, 26.2], [1.32, 0.12, 38.13], [2.16, 2.28, 37.45], [5.64, 2.28, 36.53], [0.72, 1.56, 35.66], [5.64, 2.28, 34.76], [6.24, 0.84, 33.85], [0.12, 3.0, 33.11], [2.16, 2.28, 31.35], [1.32, 0.12, 30.59], [0.71, 1.56, 29.68], [4.92, 12.36, 28.8], [0.7, 1.56, 27.89], [0.11, 3.01, 27.02], [6.17, 0.68, 26.09], [4.2, 1.56, 38.13], [5.04, 3.72, 37.45], [1.56, 3.72, 36.53], [3.6, 3.0, 35.66], [1.56, 3.72, 34.76], [2.16, 2.28, 33.85], [3.0, 4.44, 33.11], [5.04, 3.72, 31.35], [4.2, 1.56, 30.6], [3.6, 2.99, 29.7], [2.76, 0.84, 28.81], [3.61, 3.0, 27.92], [3.01, 4.42, 27.14], [2.12, 2.35, 26.2], [0.12, 3.0, 38.13], [0.96, 5.16, 37.45], [4.44, 5.16, 36.53], [-0.48, 4.44, 35.66], [4.44, 5.16, 34.76], [5.04, 3.72, 33.85], [5.88, 5.88, 33.11], [0.96, 5.16, 31.35], [0.12, 3.0, 30.59], [-0.47, 4.44, 29.68], [5.64, 2.28, 28.79], [-0.46, 4.44, 27.89], [5.89, 5.84, 27.09], [5.0, 3.71, 26.18], [3.0, 4.44, 38.13], [3.84, 6.6, 37.45], [0.36, 6.6, 36.53], [2.4, 5.88, 35.66], [0.36, 6.6, 34.76], [0.96, 5.16, 33.85], [1.8, 7.32, 33.11], [3.84, 6.6, 31.35], [3.0, 4.44, 30.6], [2.39, 5.88, 29.69], [1.56, 3.72, 28.8], [2.38, 5.89, 27.92], [1.79, 7.37, 27.05], [1.07, 5.23, 26.04], [5.88, 5.88, 38.13], [-0.24, 8.04, 37.45], [3.24, 8.04, 36.53], [5.28, 7.32, 35.66], [3.24, 8.04, 34.76], [3.84, 6.6, 33.85], [4.68, 8.76, 33.11], [-0.24, 8.04, 31.35], [5.88, 5.88, 30.59], [5.29, 7.32, 29.69], [4.44, 5.16, 28.82], [5.3, 7.31, 27.92], [4.65, 8.76, 27.14], [3.86, 6.55, 26.29], [1.8, 7.32, 38.13], [2.64, 9.48, 37.45], [-0.83, 9.48, 36.53], [1.2, 8.76, 35.66], [-0.83, 9.48, 34.76], [-0.24, 8.04, 33.85], [0.6, 10.2, 33.11], [2.64, 9.48, 31.35], [1.8, 7.32, 30.59], [1.2, 8.76, 29.68], [0.37, 6.6, 28.78], [1.2, 8.77, 27.88], [0.65, 10.22, 27.06], [-0.41, 8.07, 26.02]], "relaxed_positions_A": [[4.47, 0.0, 6.67], [0.13, 1.48, 6.84], [5.86, 3.84, 7.62], [1.57, 4.08, 7.45], [1.29, 12.9, 7.91], [1.99, 6.14, 7.9], [0.29, 2.9, 7.94], [4.04, 5.75, 7.64], [2.8, 1.54, 8.29], [0.14, 5.94, 9.11], [6.6, 1.32, 9.15], [0.45, 3.37, 9.89], [2.42, 5.29, 9.93], [3.98, 3.04, 10.52], [5.2, 5.46, 10.71], [6.64, 1.82, 11.04], [0.35, 5.13, 11.08], [3.69, 4.6, 11.08], [5.27, 0.74, 11.34], [0.99, 0.94, 11.64], [-0.49, 3.33, 12.13], [2.0, 4.55, 12.24], [4.19, 4.44, 13.02], [-0.27, 5.66, 13.13], [2.69, 1.52, 13.68], [5.38, 1.75, 13.95], [2.48, 4.36, 14.16], [5.84, 3.8, 14.21], [4.01, 0.65, 14.26], [0.97, 3.49, 14.46], [2.16, 5.92, 14.74], [3.81, 3.69, 15.29], [5.85, 5.58, 15.4], [4.01, 1.17, 16.17], [6.05, 3.05, 16.29], [0.75, 0.83, 16.84], [1.94, 3.25, 17.11], [5.84, 6.09, 17.31], [4.02, 2.94, 17.36], [0.42, 2.38, 17.41], [4.48, 4.99, 17.62], [0.22, 5.22, 17.89], [3.18, 1.09, 18.44], [5.67, 2.3, 18.55], [0.9, 2.19, 19.33], [3.39, 3.41, 19.44], [1.73, 5.65, 19.97], [4.42, 5.99, 20.25], [6.23, 2.19, 20.49], [2.61, 1.6, 20.55], [3.08, 4.87, 20.58], [4.71, 1.34, 20.83], [5.98, 3.76, 21.05], [0.51, 1.45, 21.69], [2.51, 3.35, 21.82], [2.97, 5.56, 22.46], [2.95, 0.84, 22.51], [0.47, 5.0, 24.03], [5.89, 1.19, 24.1], [2.59, 4.17, 23.77], [1.11, 0.6, 23.59], [4.4, 0.16, 23.59], [1.81, 2.39, 24.35], [4.22, 3.76, 24.36], [2.64, 5.92, 24.84], [0.86, 12.45, 24.46], [0.04, 6.48, 6.67], [2.65, 7.96, 6.84], [1.42, 10.32, 7.62], [4.09, 10.56, 7.45], [5.73, 6.42, 7.91], [4.51, 12.62, 7.9], [2.81, 9.39, 7.94], [-0.4, 12.23, 7.64], [5.32, 8.02, 8.29], [2.66, 12.42, 9.11], [2.17, 7.81, 9.15], [2.97, 9.85, 9.89], [4.94, 11.77, 9.93], [-0.46, 9.52, 10.52], [0.77, 11.94, 10.71], [2.21, 8.3, 11.04], [2.87, 11.61, 11.08], [-0.74, 11.08, 11.08], [0.84, 7.22, 11.34], [3.51, 7.42, 11.64], [2.03, 9.81, 12.13], [4.52, 11.03, 12.24], [-0.25, 10.92, 13.02], [2.25, 12.14, 13.13], [5.21, 8.0, 13.68], [0.94, 8.23, 13.95], [5.0, 10.85, 14.16], [1.41, 10.28, 14.21], [-0.42, 7.14, 14.26], [3.49, 9.97, 14.46], [4.68, 12.4, 14.74], [-0.63, 10.18, 15.29], [1.41, 12.06, 15.4], [-0.42, 7.65, 16.17], [1.62, 9.53, 16.29], [3.27, 7.31, 16.84], [4.46, 9.73, 17.11], [1.41, 12.57, 17.31], [-0.41, 9.42, 17.36], [2.94, 8.86, 17.41], [0.05, 11.47, 17.62], [2.74, 11.7, 17.89], [5.7, 7.57, 18.44], [1.24, 8.78, 18.55], [3.42, 8.67, 19.33], [-1.04, 9.89, 19.44], [4.37, 12.13, 20.16], [0.09, 12.55, 20.24], [1.68, 8.7, 20.43], [5.08, 8.01, 20.51], [-1.17, 11.33, 20.59], [0.22, 7.76, 20.75], [1.33, 10.25, 21.02], [3.02, 8.05, 21.53], [5.0, 9.72, 21.75], [-1.02, 11.76, 22.5], [5.27, 7.14, 22.47], [3.21, 11.62, 23.03], [1.11, 7.62, 23.33], [4.84, 10.5, 23.58], [3.37, 7.43, 23.45], [-0.29, 6.67, 23.76], [3.18, 9.26, 24.37], [-0.98, 9.57, 24.65], [5.14, 12.1, 24.84], [4.99, 7.12, 24.84], [4.62, 8.78, 38.19], [-1.5, 10.94, 37.51], [1.98, 10.94, 36.58], [4.02, 10.21, 35.71], [1.98, 10.94, 34.81], [2.58, 9.49, 33.91], [3.42, 11.65, 33.16], [-1.49, 10.93, 31.4], [4.62, 8.77, 30.65], [4.02, 10.21, 29.75], [3.17, 8.05, 28.85], [4.01, 10.2, 27.99], [3.4, 11.62, 27.13], [2.67, 9.52, 26.2], [0.54, 10.22, 38.19], [1.38, 12.38, 37.51], [4.86, 12.38, 36.58], [-0.06, 11.65, 35.71], [4.86, 12.38, 34.81], [-1.5, 10.93, 33.91], [1.26, 0.13, 33.16], [1.38, 12.37, 31.4], [0.54, 10.21, 30.64], [-0.05, 11.66, 29.73], [-0.89, 9.49, 28.85], [-0.04, 11.67, 27.94], [1.28, 0.19, 27.12], [-1.5, 10.88, 26.29], [3.42, 11.66, 38.19], [6.17, 0.85, 37.51], [2.7, 0.86, 36.58], [4.73, 0.13, 35.71], [2.7, 0.85, 34.81], [1.38, 12.37, 33.91], [4.14, 1.57, 33.16], [6.17, 0.85, 31.4], [3.42, 11.66, 30.65], [4.74, 0.14, 29.73], [1.99, 10.93, 28.85], [4.74, 0.13, 27.95], [4.13, 1.58, 27.07], [1.4, 12.41, 26.25], [1.26, 0.14, 38.19], [2.1, 2.29, 37.51], [5.57, 2.3, 36.58], [0.66, 1.57, 35.71], [5.57, 2.29, 34.81], [6.17, 0.85, 33.91], [0.06, 3.01, 33.16], [2.1, 2.29, 31.4], [1.26, 0.13, 30.64], [0.65, 1.58, 29.73], [4.86, 12.37, 28.84], [0.63, 1.58, 27.94], [0.03, 3.01, 27.06], [6.12, 0.69, 26.14], [4.14, 1.58, 38.19], [4.98, 3.73, 37.51], [1.5, 3.74, 36.58], [3.54, 3.01, 35.71], [1.5, 3.73, 34.81], [2.1, 2.29, 33.91], [2.94, 4.45, 33.16], [4.98, 3.73, 31.4], [4.14, 1.57, 30.64], [3.54, 3.01, 29.74], [2.69, 0.87, 28.84], [3.54, 3.01, 27.96], [2.94, 4.44, 27.17], [2.04, 2.36, 26.26], [0.06, 3.02, 38.19], [0.9, 5.17, 37.51], [4.38, 5.18, 36.58], [-0.54, 4.45, 35.71], [4.38, 5.17, 34.81], [4.98, 3.73, 33.91], [5.82, 5.89, 33.16], [0.9, 5.17, 31.4], [0.06, 3.01, 30.64], [-0.53, 4.45, 29.73], [5.57, 2.29, 28.82], [-0.52, 4.44, 27.93], [5.83, 5.84, 27.11], [4.92, 3.71, 26.24], [2.94, 4.46, 38.19], [3.78, 6.62, 37.51], [0.3, 6.62, 36.58], [2.34, 5.89, 35.71], [0.3, 6.61, 34.81], [0.9, 5.17, 33.91], [1.74, 7.33, 33.16], [3.78, 6.61, 31.4], [2.94, 4.45, 30.64], [2.33, 5.89, 29.74], [1.49, 3.73, 28.84], [2.33, 5.9, 27.96], [1.73, 7.37, 27.09], [1.06, 5.25, 26.08], [5.82, 5.9, 38.19], [-0.3, 8.06, 37.51], [3.18, 8.06, 36.58], [5.22, 7.33, 35.71], [3.18, 8.06, 34.81], [3.78, 6.61, 33.91], [4.62, 8.77, 33.16], [-0.3, 8.05, 31.4], [5.82, 5.89, 30.64], [5.23, 7.33, 29.74], [4.38, 5.16, 28.85], [5.24, 7.32, 27.97], [4.59, 8.77, 27.19], [3.82, 6.56, 26.32], [1.74, 7.34, 38.19], [2.58, 9.5, 37.51], [-0.9, 9.5, 36.58], [1.14, 8.77, 35.71], [-0.9, 9.5, 34.81], [-0.3, 8.05, 33.91], [0.54, 10.21, 33.16], [2.58, 9.49, 31.4], [1.73, 7.33, 30.64], [1.14, 8.78, 29.72], [0.31, 6.62, 28.83], [1.14, 8.79, 27.91], [0.59, 10.24, 27.09], [-0.48, 8.07, 26.1]], "largest_force_eV_per_A": 0.056}, "run_times": ["structure search with the learned potential PET-MAD and D3 (258 atoms): 578 s on 16 vCPUs (Intel Xeon).", "r²SCAN+rVV10 potentials and edges of a bulk crystal in our DFT code (22 atoms): 9 s on 16 vCPUs (AMD EPYC).", "HSE06 band edges of a bulk crystal in our DFT code (22 atoms): 20 s on 60 vCPUs (AMD EPYC).", "r²SCAN+rVV10 relaxation of a slab in our DFT code, 2 runs (132 to 258 atoms): 101 to 1,166 s each on 16 vCPUs (AMD EPYC, Intel Xeon).", "r²SCAN+rVV10 single point of a slab in our DFT code (258 atoms): 938 s on 60 vCPUs (Intel Xeon).", "r²SCAN+rVV10 single point of a slab in our DFT code, 2 runs (126 to 132 atoms): 43 to 217 s each on 16 vCPUs (AMD EPYC, Intel Xeon).", "r²SCAN+rVV10 relaxation of a slab in our DFT code (126 atoms): 199 s on 16 vCPUs (AMD EPYC)."]}